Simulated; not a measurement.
{"series": "Local modes of O_F–v_F in fluorite CaF₂, by charge", "what_changes": "the charge", "about": "These values are gathered from the members' own records, and the series may have further members that aren't given here. A pair of members is compared in the methods that have both. The methods disagree on it if two put it in opposite orders, each by more than any stated margin, and it's otherwise too close to tell if one is within that margin. Signs are counted likewise. A percentage is null where the mean size is within the margin. Agreement between methods doesn't show that they're right.", "quantities": [{"quantity": "the harmonic wavenumber of the highest local vibrational mode of the defect's light atoms and their neighbours, in cm⁻¹", "methods_and_checks": ["Plane-wave PAW DFT in VASP, by finite displacements, in cells of 64 to 224 sites. Each method relaxes the defect itself, on one fixed lattice. A mode counts as local only outside the host's phonon bands, so a defect with none may still vibrate faster than one whose mode lies in a gap between them. Another method's value is for the mode that is highest in r²SCAN, though it may not be that method's own highest. It's r²SCAN's value times their ratio, which may be from a smaller cell or fewer k-points. A small v is a vacancy. For modes of heavier atoms, r²SCAN passed a check against 45 measured lines in semiconductors, with none in an oxide. It found no mode for one. Its harmonic values of the rest were 2.0% off on average and 9% at worst, and its changes between defects in one host were 8% off, with the right sign in 269 of the 270 that were over 3%. HSE06 was about 2% off, and PBEsol and RPBE 3 to 4% too low."], "members": [{"member": "-1", "note": "In r²SCAN it lies 9% above the host's phonon bands. The light atom with the largest share is O (71%), which is nearest to Ca at 2.21 Å and Ca at 2.21 Å.", "r²SCAN": 477.0, "HSE06": 481.0, "PBEsol": 466.0, "RPBE": 483.0}, {"member": "0", "note": "In r²SCAN it lies 16% above the host's phonon bands. The light atom with the largest share is O (74%), which is nearest to Ca at 2.21 Å and Ca at 2.21 Å.", "r²SCAN": 508.0, "HSE06": 511.0, "PBEsol": 492.0, "RPBE": 514.0}, {"member": "+1", "note": "In r²SCAN it lies 2% above the host's phonon bands, but so near them that the longest longitudinal optical waves, which the cell lacks, may reach it. The light atom with the largest share is O (53%), which is nearest to Ca at 2.30 Å and Ca at 2.30 Å.", "r²SCAN": 448.0, "HSE06": 456.0, "PBEsol": 429.0, "RPBE": 455.0}], "agreement": {"margin": 10.0, "all methods": {"on_each_member's_sign": {"agree": 3, "disagree": 0}, "on_each_pair's_order": {"agree": 3, "disagree": 0}}, "HSE06 against r²SCAN": {"on_each_member's_sign": {"agree": 3, "disagree": 0}, "on_each_pair's_order": {"agree": 3, "disagree": 0}, "mean_difference": 5.0, "mean_absolute_difference_as_percent_of_the_mean_size": 1.0, "mean_absolute_difference_in_changes_between_members_as_percent_of_their_mean_size": 8.3}, "PBEsol against r²SCAN": {"on_each_member's_sign": {"agree": 3, "disagree": 0}, "on_each_pair's_order": {"agree": 3, "disagree": 0}, "mean_difference": -15.3, "mean_absolute_difference_as_percent_of_the_mean_size": 3.2, "mean_absolute_difference_in_changes_between_members_as_percent_of_their_mean_size": 13.3}, "RPBE against r²SCAN": {"on_each_member's_sign": {"agree": 3, "disagree": 0}, "on_each_pair's_order": {"agree": 3, "disagree": 0}, "mean_difference": 6.33, "mean_absolute_difference_as_percent_of_the_mean_size": 1.3, "mean_absolute_difference_in_changes_between_members_as_percent_of_their_mean_size": 1.7}}}]}